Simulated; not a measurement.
{"material": "P-3m1 Nd₂O₂Se(0001) on R-3m CuAlO₂(01-12)", "family": "junctions of semiconductors and insulators", "design": {"substrate": "CuAlO2", "film": "Nd2O2Se", "fit": 1}, "method": "One abrupt interface between two stoichiometric slabs in vacuum, at 0 K, with the film strained to the substrate. Indices are on the axes of each space group's standard setting. Each crystal was relaxed beforehand in r²SCAN+rVV10 in VASP. The learned potential PET-MAD ranked its faces and endings, and with D3 chose the arrangement, and but for magnetic metals and some other magnets set the film's thinning and inner displacements and each slab's far face, which DFT holds as they are. r²SCAN+rVV10 in our DFT code (PAW, 480 eV, dipole correction) relaxed up to 6 Å on each side of the interface, and the same atoms of each slab alone, for up to three pairs of endings. The values are those of the pair with the highest work of separation less the cost of its two cuts, which is the potential's less what the bare slabs gain in DFT. Band edges are those of the unstrained bulk crystals in HSE06, plus any spin–orbit shift from r²SCAN in VASP, lined up by the atoms' potentials in each slab's middle, and followed to the interface along any field there.", "check_against_measurements": {"summary": "The valence offsets were compared with published measurements on 103 pairs, whatever face was measured, and the conduction offsets on 40, many of them derived from measured gaps. They were 0.91 and 0.93 eV off (root mean square). Half of the valence offsets were within 0.38 eV, but 19 missed by over 1 eV, and the worst by 3.9 eV. Sorted afterwards, those with a face that is said to be made neutral by a partly filled plane, or with a warning of a field, did no better than predicting no change, and those with a gap of over 6 eV were about 1.2 eV off. The work and the dipole are unchecked. About a fifth of the library was added after this comparison: most of its magnets, ordered alloys and semimetals, every crystal of over 24 atoms, and those with Pr, Nd or a noble gas.", "properties": {"valence offset": {"bar": "missed, with a mean error in a change of 0.92 eV, against a bar of 0.35 and 1.76 for predicting no change", "least_change_taken_as_resolved": "0.95 eV"}, "conduction offset": {"bar": "missed, with a mean error in a change of 0.70 eV, against a bar of 0.35 and 1.42 for predicting no change", "least_change_taken_as_resolved": "0.95 eV"}}}, "known_limit": "Our DFT code often warns that a k-mesh, which is shifted off Γ, lacks the crystal's symmetry. For 107 bulk crystals with that warning, the HSE06 gaps were within 0.1 eV of VASP's. Its effect on the slabs is untested.", "warnings": ["The 4f electrons of Nd are held in the core, as for a trivalent atom, by pslibrary's PAW files with an added f projector that was set by agreement with VASP.", "In real Nd₂O₂Se, 4f levels can lie inside this gap, which may then be narrower, and neither code has them.", "Nothing tests whether the two crystals would react, or whether this interface could be grown. Other faces, endings or oxygen contents can give very different values."], "caution": "Some of these results are doubtful; see the notes after them.", "substrate": {"formula": "CuAlO2", "space_group": "R-3m", "lattice_lengths_A": [2.834, 2.834, 16.945], "face": "(01-12)", "cells_in_the_ending": 1, "outer_planes_before_relaxing": "O, CuAl at 0.5 Å, O at 1.0 Å, O at 2.4 Å", "hse06_gap_eV": 3.5, "r2scan_rvv10_gap_without_spin_orbit_coupling_eV": 2.24, "spin_orbit_coupling_included": true, "bare_ionisation_energy_eV": 5.93, "bare_electron_affinity_eV": 2.43}, "film": {"formula": "Nd2O2Se", "space_group": "P-3m1", "lattice_lengths_A": [3.991, 3.991, 7.023], "face": "(0001)", "cells_in_the_ending": 1, "outer_planes_before_relaxing": "O, Nd at 0.6 Å, Se at 2.6 Å", "note": "The lattice lengths are the unstrained crystal's, and the bare levels the strained film's.", "hse06_gap_eV": 2.98, "r2scan_rvv10_gap_without_spin_orbit_coupling_eV": 2.46, "spin_orbit_coupling_included": true, "bare_ionisation_energy_eV": 4.85, "bare_electron_affinity_eV": 1.87}, "fit": "6 cells of Nd₂O₂Se(0001) on 5 of CuAlO₂(01-12), with [11-20] along [4-3-11], in 83.3 Å² and 250 atoms; the film is strained by +3.1% and −2.3% in the plane and −0.2% along its normal", "values": {"valence_offset_eV": 0.1, "conduction_offset_eV": -0.41, "work_of_separation_J_per_m2": 1.0, "shortest_distance_across_A": 1.82, "interface_dipole_eV": -0.97, "alignment": "between types I and II, as the two valence edges are nearly level"}, "standard_errors": {}, "definitions": {"valence_offset_eV": "The film's valence edge less the substrate's.", "conduction_offset_eV": "The film's conduction edge less the substrate's.", "work_of_separation_J_per_m2": "The energy to part the interface into two relaxed slabs, with the film still strained.", "shortest_distance_across_A": "The shortest distance between an atom of the substrate and one of the film.", "interface_dipole_eV": "How far joining raises the film's levels against the substrate's, from where a common vacuum level puts them."}, "search": ["the learned potential PET-MAD, with D3's dispersion, relaxed 32 placings, and has a work of separation of 0.98 J/m² for this one", "CuAlO₂ ends, before relaxing and in one cell of its face, in O, CuAl at 0.5 Å, O at 1.0 Å, O at 2.4 Å", "Nd₂O₂Se ends, before relaxing and in one cell of its face, in O, Nd at 0.6 Å, Se at 2.6 Å", "the potential has no spin, and was given La in place of Nd"], "other_endings": [], "bonding": "shortest distance across 1.82 Å (O–Al, the film's atom first); contacts within 1.17 times their covalent radii and 0.7 Å of both atoms' shortest: O–Al 3.6 per nm² at 1.82–1.94 Å, Nd–O 6.0 per nm² at 2.36–3.06 Å, Nd–Cu 3.6 per nm² at 3.01–3.37 Å, Nd–Al 2.4 per nm² at 3.08–3.52 Å", "structure": {"cell_A": [[-5.669, 5.881, 0.0], [-8.503, -5.881, 0.0], [0.0, 0.0, 53.76]], "symbols": "O Cu Al O O Cu Al O O Cu Al O O Cu Al O O Cu Al O O Cu Al O O Cu Al O O Cu Al O O Cu Al O O Cu Al O O Cu Al O O Cu Al O O Cu Al O O Cu Al O O Cu Al O O Cu Al O O Cu Al O O Cu Al O O Cu Al O O Cu Al O O Cu Al O O Cu Al O O Cu Al O O Cu Al O O Cu Al O O Cu Al O O Cu Al O O Cu Al O O Cu Al O O Cu Al O O Cu Al O O Cu Al O O Cu Al O O Cu Al O O Cu Al O O Cu Al O O Cu Al O O Cu Al O O Cu Al O O Cu Al O O Nd Se Nd O O Nd Se Nd O O Nd Se Nd O O Nd Se Nd O O Nd Se Nd O O Nd Se Nd O O Nd Se Nd O O Nd Se Nd O O Nd Se Nd O O Nd Se Nd O O Nd Se Nd O O Nd Se Nd O O Nd Se Nd O O Nd Se Nd O O Nd Se Nd O O Nd Se Nd O O Nd Se Nd O O Nd Se Nd O", "substrate_atoms": 160, "positions_from_the_learned_potential_A": [[-9.92, 2.82, 7.46], [-9.92, 1.03, 7.95], [-5.67, -2.09, 8.02], [-4.25, -0.79, 8.37], [-5.67, -2.34, 9.86], [-11.34, 1.75, 10.33], [-4.25, -1.17, 10.3], [-5.67, -0.03, 10.81], [-4.25, -1.63, 12.15], [-9.92, 2.47, 12.66], [-5.67, -0.47, 12.66], [-9.92, 0.68, 13.18], [-5.67, -0.94, 14.5], [-5.67, -2.73, 15.02], [-9.92, 0.21, 15.02], [-11.34, 1.36, 15.54], [-4.25, -0.26, 16.86], [-4.25, -2.05, 17.38], [-11.34, 0.89, 17.38], [-9.92, 2.04, 17.9], [-11.34, 0.42, 19.22], [-5.67, -1.37, 19.74], [-9.92, 1.57, 19.74], [-5.67, -3.15, 20.27], [-9.92, 1.15, 21.61], [-4.25, -0.68, 22.13], [-5.66, -3.57, 22.16], [-4.24, -2.46, 22.69], [-11.34, 1.8, 24.03], [-11.26, -0.02, 24.32], [-4.24, -2.82, 24.65], [-5.76, -1.78, 24.97], [-7.09, 2.82, 7.46], [-7.09, 1.03, 7.95], [-8.5, 3.79, 8.02], [-1.42, -0.79, 8.37], [-8.5, 3.54, 9.86], [-8.5, 1.75, 10.33], [-7.09, 4.71, 10.3], [-2.83, -0.03, 10.81], [-7.09, 4.25, 12.15], [-7.09, 2.47, 12.66], [-2.83, -0.47, 12.66], [-7.09, 0.68, 13.18], [-2.83, -0.94, 14.5], [-8.5, 3.15, 15.02], [-7.09, 0.21, 15.02], [-8.5, 1.36, 15.54], [-1.42, -0.26, 16.86], [-7.09, 3.83, 17.38], [-8.5, 0.89, 17.38], [-7.09, 2.04, 17.9], [-8.5, 0.42, 19.22], [-2.83, -1.37, 19.74], [-7.09, 1.57, 19.74], [-8.49, 2.73, 20.28], [-7.09, 1.11, 21.62], [-1.42, -0.68, 22.1], [-8.5, 2.3, 22.18], [-7.05, 3.41, 22.67], [-8.47, 1.82, 24.08], [-8.52, -0.03, 24.38], [-7.03, 3.04, 24.62], [-2.77, -1.61, 24.88], [-4.25, 2.82, 7.46], [-4.25, 1.03, 7.95], [-5.67, 3.79, 8.02], [-12.76, -0.79, 8.37], [-5.67, 3.54, 9.86], [-5.67, 1.75, 10.33], [-12.76, -1.17, 10.3], [-5.67, 5.85, 10.81], [-4.25, 4.25, 12.15], [-4.25, 2.47, 12.66], [-5.67, 5.41, 12.66], [-4.25, 0.68, 13.18], [-5.67, 4.94, 14.5], [-5.67, 3.15, 15.02], [-4.25, 0.21, 15.02], [-5.67, 1.36, 15.54], [-12.75, -0.26, 16.86], [-4.25, 3.83, 17.38], [-5.67, 0.89, 17.38], [-4.25, 2.04, 17.9], [-5.67, 0.42, 19.22], [-5.67, 4.51, 19.74], [-4.25, 1.57, 19.74], [-5.68, 2.72, 20.25], [-4.27, 1.11, 21.58], [-12.77, -0.64, 22.01], [-5.69, 2.26, 22.1], [-4.26, 3.46, 22.47], [-5.57, 1.87, 24.05], [-5.68, 0.01, 24.44], [-4.23, 3.18, 24.26], [-5.53, 4.23, 24.98], [-9.92, -3.06, 7.46], [-1.42, 1.03, 7.95], [-11.34, -2.09, 8.02], [-9.92, -0.79, 8.37], [-11.34, -2.34, 9.86], [-2.83, 1.75, 10.33], [-9.92, -1.17, 10.3], [-11.34, -0.03, 10.81], [-9.92, -1.63, 12.15], [-9.92, -3.42, 12.66], [-11.34, -0.47, 12.66], [-1.42, 0.68, 13.18], [-11.34, -0.94, 14.5], [-11.34, -2.73, 15.02], [-1.42, 0.21, 15.02], [-2.83, 1.36, 15.54], [-9.92, -0.26, 16.86], [-9.92, -2.05, 17.38], [-2.83, 0.89, 17.38], [-9.92, -3.84, 17.9], [-2.83, 0.42, 19.22], [-11.34, -1.37, 19.74], [-9.92, -4.31, 19.74], [-2.84, 2.72, 20.22], [-1.41, 1.11, 21.56], [-9.91, -0.63, 22.02], [-2.84, 2.25, 22.02], [-9.93, -2.41, 22.44], [-2.84, 1.93, 23.87], [-2.82, 0.12, 24.29], [-9.95, -2.72, 24.2], [-11.34, -1.79, 24.95], [-7.09, -3.06, 7.46], [-7.09, -4.85, 7.95], [-8.5, -2.09, 8.02], [-7.09, -0.79, 8.37], [-8.5, -2.34, 9.86], [-8.5, -4.13, 10.33], [-7.09, -1.17, 10.3], [-8.5, -0.03, 10.81], [-7.09, -1.63, 12.15], [-7.09, -3.42, 12.66], [-8.5, -0.47, 12.66], [-12.75, 0.68, 13.18], [-8.5, -0.94, 14.5], [-8.5, -2.73, 15.02], [-12.75, 0.21, 15.02], [-8.5, -4.52, 15.54], [-7.09, -0.26, 16.86], [-7.09, -2.05, 17.38], [-8.5, -4.99, 17.38], [-7.09, -3.84, 17.9], [-8.5, -5.46, 19.22], [-8.5, -1.37, 19.74], [-7.09, -4.31, 19.74], [-8.5, -3.15, 20.24], [-7.08, -4.74, 21.59], [-7.07, -0.68, 22.15], [-8.48, -3.6, 22.06], [-7.11, -2.47, 22.65], [-8.61, -4.04, 23.92], [-8.53, -5.83, 24.35], [-7.16, -2.97, 24.62], [-8.61, -1.8, 24.98], [-8.73, 0.89, 46.3], [-6.53, 0.23, 45.73], [-7.16, 2.5, 43.63], [-8.73, 0.86, 41.53], [-6.53, 0.17, 40.93], [-8.73, 0.88, 39.17], [-6.53, 0.19, 38.57], [-7.16, 2.49, 36.54], [-8.73, 0.86, 34.52], [-6.53, 0.17, 33.92], [-8.73, 0.88, 32.16], [-6.53, 0.19, 31.5], [-7.15, 2.52, 29.52], [-8.58, 0.93, 27.38], [-6.45, 0.05, 27.06], [-12.51, -0.09, 46.3], [-10.31, -0.75, 45.73], [-10.93, 1.52, 43.63], [-12.51, -0.12, 41.53], [-10.31, -0.81, 40.93], [-12.51, -0.1, 39.17], [-10.31, -0.79, 38.57], [-10.93, 1.5, 36.54], [-12.51, -0.12, 34.52], [-10.31, -0.81, 33.92], [-12.51, -0.1, 32.16], [-10.32, -0.79, 31.49], [-10.95, 1.49, 29.46], [-12.3, -0.04, 27.2], [-10.25, -0.67, 27.15], [-2.12, -1.07, 46.3], [-5.58, 4.15, 45.73], [-0.54, 0.54, 43.63], [-2.12, -1.1, 41.53], [-5.58, 4.09, 40.93], [-2.12, -1.08, 39.17], [-5.58, 4.11, 38.57], [-0.54, 0.52, 36.54], [-2.12, -1.1, 34.52], [-5.58, 4.09, 33.92], [-2.12, -1.08, 32.16], [-5.58, 4.12, 31.5], [-0.47, 0.48, 29.24], [-2.24, -1.16, 27.2], [-6.96, 2.68, 26.41], [-5.89, -2.05, 46.3], [-9.36, 3.17, 45.73], [-4.32, -0.44, 43.63], [-5.9, -2.08, 41.53], [-9.36, 3.11, 40.93], [-5.9, -2.06, 39.17], [-9.36, 3.13, 38.57], [-4.32, -0.46, 36.54], [-5.9, -2.08, 34.52], [-9.36, 3.11, 33.92], [-5.9, -2.06, 32.16], [-9.36, 3.12, 31.51], [-4.24, -0.5, 29.43], [-5.94, -2.12, 27.47], [-9.78, 2.72, 26.48], [-9.67, -3.03, 46.3], [-7.47, -3.69, 45.73], [-8.1, -1.42, 43.63], [-9.67, -3.06, 41.53], [-7.47, -3.75, 40.93], [-9.67, -3.04, 39.17], [-7.47, -3.73, 38.57], [-8.1, -1.44, 36.54], [-9.67, -3.06, 34.52], [-7.47, -3.75, 33.92], [-9.67, -3.04, 32.16], [-7.47, -3.74, 31.5], [-8.13, -1.5, 29.51], [-9.71, -2.98, 27.34], [-7.34, -3.72, 26.38], [-4.95, 1.87, 46.3], [-2.75, 1.21, 45.73], [-3.38, 3.48, 43.63], [-4.95, 1.84, 41.53], [-2.75, 1.15, 40.93], [-4.95, 1.86, 39.17], [-2.75, 1.17, 38.57], [-3.38, 3.47, 36.54], [-4.95, 1.84, 34.52], [-2.75, 1.15, 33.92], [-4.95, 1.86, 32.16], [-2.74, 1.17, 31.49], [-3.45, 3.47, 29.35], [-5.01, 1.68, 27.38], [-2.72, 1.2, 26.76]], "relaxed_positions_A": [[-9.92, 2.82, 7.46], [-9.92, 1.03, 7.95], [-5.67, -2.09, 8.02], [-4.25, -0.79, 8.37], [-5.67, -2.34, 9.86], [-11.34, 1.75, 10.33], [-4.25, -1.17, 10.3], [-5.67, -0.03, 10.81], [-4.25, -1.63, 12.15], [-9.92, 2.47, 12.66], [-5.67, -0.47, 12.66], [-9.92, 0.68, 13.18], [-5.67, -0.94, 14.5], [-5.67, -2.73, 15.02], [-9.92, 0.21, 15.02], [-11.34, 1.36, 15.54], [-4.25, -0.26, 16.86], [-4.25, -2.05, 17.38], [-11.34, 0.89, 17.38], [-9.92, 2.04, 17.9], [-11.34, 0.42, 19.22], [-5.67, -1.37, 19.74], [-9.92, 1.57, 19.74], [-5.66, -3.14, 20.27], [-9.91, 1.14, 21.61], [-4.26, -0.69, 22.15], [-5.66, -3.59, 22.17], [-4.24, -2.47, 22.7], [-11.34, 1.76, 24.04], [-11.25, -0.05, 24.36], [-4.23, -2.82, 24.65], [-5.77, -1.81, 24.97], [-7.09, 2.82, 7.46], [-7.09, 1.03, 7.95], [-8.5, 3.79, 8.02], [-1.42, -0.79, 8.37], [-8.5, 3.54, 9.86], [-8.5, 1.75, 10.33], [-7.09, 4.71, 10.3], [-2.83, -0.03, 10.81], [-7.09, 4.25, 12.15], [-7.09, 2.47, 12.66], [-2.83, -0.47, 12.66], [-7.09, 0.68, 13.18], [-2.83, -0.94, 14.5], [-8.5, 3.15, 15.02], [-7.09, 0.21, 15.02], [-8.5, 1.36, 15.54], [-1.42, -0.26, 16.86], [-7.09, 3.83, 17.38], [-8.5, 0.89, 17.38], [-7.09, 2.04, 17.9], [-8.5, 0.42, 19.22], [-2.83, -1.37, 19.74], [-7.09, 1.57, 19.74], [-8.49, 2.73, 20.29], [-7.09, 1.1, 21.63], [-1.42, -0.7, 22.1], [-8.5, 2.28, 22.19], [-7.05, 3.4, 22.67], [-8.48, 1.81, 24.1], [-8.53, -0.06, 24.39], [-7.01, 3.03, 24.61], [-2.75, -1.61, 24.87], [-4.25, 2.82, 7.46], [-4.25, 1.03, 7.95], [-5.67, 3.79, 8.02], [-12.76, -0.79, 8.37], [-5.67, 3.54, 9.86], [-5.67, 1.75, 10.33], [-12.76, -1.17, 10.3], [-5.67, 5.85, 10.81], [-4.25, 4.25, 12.15], [-4.25, 2.47, 12.66], [-5.67, 5.41, 12.66], [-4.25, 0.68, 13.18], [-5.67, 4.94, 14.5], [-5.67, 3.15, 15.02], [-4.25, 0.21, 15.02], [-5.67, 1.36, 15.54], [-12.75, -0.26, 16.86], [-4.25, 3.83, 17.38], [-5.67, 0.89, 17.38], [-4.25, 2.04, 17.9], [-5.67, 0.42, 19.22], [-5.67, 4.51, 19.74], [-4.25, 1.57, 19.74], [-5.68, 2.72, 20.26], [-4.27, 1.1, 21.57], [-12.77, -0.66, 22.01], [-5.69, 2.25, 22.1], [-4.26, 3.44, 22.48], [-5.57, 1.85, 24.06], [-5.72, -0.0, 24.47], [-4.21, 3.14, 24.26], [-5.5, 4.2, 24.99], [-9.92, -3.06, 7.46], [-1.42, 1.03, 7.95], [-11.34, -2.09, 8.02], [-9.92, -0.79, 8.37], [-11.34, -2.34, 9.86], [-2.83, 1.75, 10.33], [-9.92, -1.17, 10.3], [-11.34, -0.03, 10.81], [-9.92, -1.63, 12.15], [-9.92, -3.42, 12.66], [-11.34, -0.47, 12.66], [-1.42, 0.68, 13.18], [-11.34, -0.94, 14.5], [-11.34, -2.73, 15.02], [-1.42, 0.21, 15.02], [-2.83, 1.36, 15.54], [-9.92, -0.26, 16.86], [-9.92, -2.05, 17.38], [-2.83, 0.89, 17.38], [-9.92, -3.84, 17.9], [-2.83, 0.42, 19.22], [-11.34, -1.37, 19.74], [-9.92, -4.31, 19.74], [-2.84, 2.72, 20.21], [-1.41, 1.1, 21.55], [-9.9, -0.64, 22.01], [-2.84, 2.24, 22.01], [-9.92, -2.42, 22.42], [-2.83, 1.9, 23.83], [-2.82, 0.11, 24.29], [-9.94, -2.76, 24.17], [-11.32, -1.84, 24.96], [-7.09, -3.06, 7.46], [-7.09, -4.85, 7.95], [-8.5, -2.09, 8.02], [-7.09, -0.79, 8.37], [-8.5, -2.34, 9.86], [-8.5, -4.13, 10.33], [-7.09, -1.17, 10.3], [-8.5, -0.03, 10.81], [-7.09, -1.63, 12.15], [-7.09, -3.42, 12.66], [-8.5, -0.47, 12.66], [-12.75, 0.68, 13.18], [-8.5, -0.94, 14.5], [-8.5, -2.73, 15.02], [-12.75, 0.21, 15.02], [-8.5, -4.52, 15.54], [-7.09, -0.26, 16.86], [-7.09, -2.05, 17.38], [-8.5, -4.99, 17.38], [-7.09, -3.84, 17.9], [-8.5, -5.46, 19.22], [-8.5, -1.37, 19.74], [-7.09, -4.31, 19.74], [-8.49, -3.15, 20.23], [-7.07, -4.76, 21.58], [-7.07, -0.69, 22.15], [-8.47, -3.62, 22.06], [-7.1, -2.49, 22.65], [-8.6, -4.07, 23.9], [-8.49, -5.86, 24.34], [-7.16, -3.0, 24.6], [-8.62, -1.85, 24.99], [-8.78, 0.89, 46.07], [-6.58, 0.23, 45.5], [-7.21, 2.51, 43.4], [-8.78, 0.86, 41.3], [-6.58, 0.17, 40.7], [-8.78, 0.88, 38.94], [-6.58, 0.2, 38.34], [-7.21, 2.49, 36.32], [-8.78, 0.86, 34.29], [-6.58, 0.17, 33.69], [-8.78, 0.88, 31.93], [-6.59, 0.2, 31.34], [-7.21, 2.53, 29.42], [-8.59, 0.96, 27.32], [-6.5, 0.04, 26.91], [-12.56, -0.09, 46.07], [-10.36, -0.75, 45.5], [-10.99, 1.52, 43.4], [-12.56, -0.12, 41.3], [-10.36, -0.81, 40.7], [-12.56, -0.1, 38.94], [-10.36, -0.78, 38.34], [-10.99, 1.51, 36.32], [-12.56, -0.12, 34.29], [-10.36, -0.81, 33.69], [-12.56, -0.1, 31.93], [-10.36, -0.77, 31.32], [-10.99, 1.51, 29.36], [-12.33, 0.02, 27.17], [-10.25, -0.6, 27.03], [-2.17, -1.07, 46.07], [-5.63, 4.15, 45.5], [-0.59, 0.54, 43.4], [-2.17, -1.1, 41.3], [-5.64, 4.09, 40.7], [-2.17, -1.08, 38.94], [-5.63, 4.12, 38.34], [-0.59, 0.53, 36.32], [-2.17, -1.1, 34.29], [-5.64, 4.09, 33.69], [-2.17, -1.08, 31.93], [-5.64, 4.13, 31.33], [-0.56, 0.49, 29.12], [-2.33, -1.2, 27.16], [-6.96, 2.7, 26.4], [-5.95, -2.05, 46.07], [-9.41, 3.17, 45.5], [-4.37, -0.44, 43.4], [-5.95, -2.08, 41.3], [-9.41, 3.11, 40.7], [-5.95, -2.06, 38.94], [-9.41, 3.14, 38.34], [-4.37, -0.45, 36.32], [-5.95, -2.08, 34.29], [-9.41, 3.11, 33.69], [-5.95, -2.06, 31.93], [-9.41, 3.13, 31.35], [-4.32, -0.5, 29.32], [-6.0, -2.1, 27.39], [-9.75, 2.83, 26.52], [-9.73, -3.03, 46.07], [-7.52, -3.69, 45.5], [-8.15, -1.42, 43.4], [-9.73, -3.06, 41.3], [-7.53, -3.75, 40.7], [-9.73, -3.04, 38.94], [-7.52, -3.72, 38.34], [-8.15, -1.43, 36.32], [-9.73, -3.06, 34.29], [-7.53, -3.75, 33.69], [-9.73, -3.04, 31.93], [-7.52, -3.72, 31.32], [-8.18, -1.48, 29.38], [-9.78, -2.91, 27.24], [-7.37, -3.72, 26.38], [-5.0, 1.87, 46.07], [-2.8, 1.21, 45.5], [-3.43, 3.49, 43.4], [-5.0, 1.84, 41.3], [-2.8, 1.15, 40.7], [-5.0, 1.86, 38.94], [-2.8, 1.18, 38.34], [-3.43, 3.47, 36.32], [-5.0, 1.84, 34.29], [-2.8, 1.15, 33.69], [-5.0, 1.86, 31.93], [-2.79, 1.18, 31.32], [-3.49, 3.5, 29.23], [-5.07, 1.68, 27.35], [-2.84, 1.25, 26.68]], "largest_force_eV_per_A": 0.06}, "notes_on_the_results": {"warnings": ["The joined cell has rearranged, moving an atom of O in Nd₂O₂Se by 1.9 Å, and another search could end elsewhere."]}, "run_times": ["structure search with the learned potential PET-MAD and D3 (250 atoms): 435 s on 16 vCPUs (Intel Xeon).", "r²SCAN+rVV10 potentials and edges of a bulk crystal in our DFT code, 2 runs (4 to 5 atoms): 5 s each on 16 vCPUs (AMD EPYC).", "HSE06 band edges of a bulk crystal in our DFT code (4 atoms): 6 s on 16 vCPUs (AMD EPYC).", "HSE06 band edges of a bulk crystal in our DFT code (5 atoms): 28 s on 16 vCPUs (AMD EPYC).", "r²SCAN+rVV10 relaxation of a slab in our DFT code, 3 runs (90 to 250 atoms): 123 to 1,164 s each on 16 vCPUs (AMD EPYC, Intel Xeon).", "r²SCAN+rVV10 single point of a slab in our DFT code, 3 runs (90 to 250 atoms): 91 to 516 s each on 16 vCPUs (Intel Xeon)."]}